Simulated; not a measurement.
{"material": "Fm-3m PbSe(110) on C222₁ BaNb₂O₆(010)", "family": "junctions of semiconductors and insulators", "design": {"substrate": "BaNb2O6", "film": "PbSe", "fit": 1}, "method": "One abrupt interface between two stoichiometric slabs in vacuum, at 0 K, with the film strained to the substrate. Indices are on the axes of each space group's standard setting. Each crystal was relaxed beforehand in r²SCAN+rVV10 in VASP. The learned potential PET-MAD ranked its faces and endings, and with D3 chose the arrangement, and but for magnetic metals and some other magnets set the film's thinning and inner displacements and each slab's far face, which DFT holds as they are. r²SCAN+rVV10 in our DFT code (PAW, 480 eV, dipole correction) relaxed up to 6 Å on each side of the interface, and the same atoms of each slab alone, for up to three pairs of endings. The values are those of the pair with the highest work of separation less the cost of its two cuts, which is the potential's less what the bare slabs gain in DFT. Band edges are those of the unstrained bulk crystals in HSE06, plus any spin–orbit shift, lined up by the atoms' potentials in each slab's middle, and followed to the interface along any field there. The spin–orbit shifts of PbSe are HSE06's own, on that build. They're how far the whole zone's edges move, against the mean potential, when the coupling is turned on. The spin–orbit shifts of BaNb₂O₆ are from r²SCAN in VASP.", "check_against_measurements": {"summary": "The valence offsets were compared with published measurements on 103 pairs, whatever face was measured, and the conduction offsets on 40, many of them derived from measured gaps. They were 0.91 and 0.93 eV off (root mean square). Half of the valence offsets were within 0.38 eV, but 19 missed by over 1 eV, and the worst by 3.9 eV. Sorted afterwards, those with a face that is said to be made neutral by a partly filled plane, or with a warning of a field, did no better than predicting no change, and those with a gap of over 6 eV were about 1.2 eV off. The work and the dipole are unchecked. About a fifth of the library was added after this comparison: most of its magnets, ordered alloys and semimetals, every crystal of over 24 atoms, and those with Pr, Nd or a noble gas.", "properties": {"valence offset": {"bar": "missed, with a mean error in a change of 0.92 eV, against a bar of 0.35 and 1.76 for predicting no change", "least_change_taken_as_resolved": "0.95 eV"}, "conduction offset": {"bar": "missed, with a mean error in a change of 0.70 eV, against a bar of 0.35 and 1.42 for predicting no change", "least_change_taken_as_resolved": "0.95 eV"}}}, "known_limit": "Our DFT code often warns that a k-mesh, which is shifted off Γ, lacks the crystal's symmetry. For 107 bulk crystals with that warning, the HSE06 gaps were within 0.1 eV of VASP's. Its effect on the slabs is untested.", "warnings": ["Only those faces of BaNb₂O₆ that have small cells were tried, so it may have one of lower energy.", "Nothing tests how far the two crystals would react in time, or whether this interface could be grown. Other faces, endings or oxygen contents can give very different values."], "caution": "Some of these results are doubtful; see the notes after them.", "substrate": {"formula": "BaNb2O6", "space_group": "C222_1", "lattice_lengths_A": [7.748, 12.237, 10.291], "face": "(010)", "cells_in_the_ending": 1, "outer_planes_before_relaxing": "O₂, BaO₂ at 0.9 Å, BaNb₄O₂ at 1.6 Å, O₂ at 2.0 Å (the cut goes through a plane of O₄, and leaves it partly filled, with O₂)", "on_the_relaxed_bare_face": "each element's outermost atom lies at a depth of 0.0 Å for O, 1.1 Å for Ba and 1.4 Å for Nb", "hse06_gap_eV": 4.34, "r2scan_rvv10_gap_without_spin_orbit_coupling_eV": 3.36, "spin_orbit_coupling_included": true, "bare_ionisation_energy_eV": 7.89, "bare_electron_affinity_eV": 3.55}, "film": {"formula": "PbSe", "space_group": "Fm-3m", "lattice_lengths_A": [6.145, 6.145, 6.145], "face": "(110)", "cells_in_the_ending": 1, "outer_planes_before_relaxing": "PbSe, PbSe at 2.2 Å", "on_the_relaxed_bare_face": "each element's outermost atom lies at a depth of 0.0 Å for Se and 0.0 Å for Pb", "note": "The lattice lengths are the unstrained crystal's, and the bare levels the strained film's.", "hse06_gap_eV": 0.15, "r2scan_rvv10_gap_without_spin_orbit_coupling_eV": 0.57, "spin_orbit_coupling_included": true, "bare_ionisation_energy_eV": 4.63, "bare_electron_affinity_eV": 4.48}, "fit": "3 cells of PbSe(110) on 1 of BaNb₂O₆(010), with [1-1-2] along [100], in 79.7 Å² and 174 atoms; the film is strained by +2.9% and −3.3% in the plane and +0.8% along its normal", "values": {"valence_offset_eV": 3.33, "conduction_offset_eV": -0.85, "work_of_separation_J_per_m2": 0.61, "shortest_distance_across_A": 2.36, "interface_dipole_eV": 0.07, "alignment": "straddling (type I), with the lower conduction edge in PbSe and the higher valence edge in PbSe"}, "standard_errors": {}, "definitions": {"valence_offset_eV": "The film's valence edge less the substrate's.", "conduction_offset_eV": "The film's conduction edge less the substrate's.", "work_of_separation_J_per_m2": "The energy to part the interface into two relaxed slabs, with the film still strained.", "shortest_distance_across_A": "The shortest distance between an atom of the substrate and one of the film.", "interface_dipole_eV": "How far joining raises the film's levels against the substrate's, from where a common vacuum level puts them."}, "search": ["the learned potential PET-MAD, with D3's dispersion, relaxed 32 placings, and has a work of separation of 0.65 J/m² for this one", "BaNb₂O₆ ends, before relaxing and in one cell of its face, in O₂, BaO₂ at 0.9 Å, BaNb₄O₂ at 1.6 Å, O₂ at 2.0 Å (the cut goes through a plane of O₄, and leaves it partly filled, with O₂)", "PbSe ends, before relaxing and in one cell of its face, in PbSe, PbSe at 2.2 Å"], "other_endings": [], "bonding": "shortest distance across 2.36 Å (Pb–O, the film's atom first); contacts within 1.17 times their covalent radii and 0.7 Å of both atoms' shortest: Pb–O 2.5 per nm² at 2.36–2.47 Å, Se–Nb 1.3 per nm² at 3.15 Å, Se–Ba 2.5 per nm² at 3.21–3.49 Å", "structure": {"cell_A": [[7.748, 0.0, 0.0], [0.0, 10.291, 0.0], [0.0, 0.0, 56.0]], "symbols": "O O Ba O O O O Ba Nb Nb Nb Nb O O O O O O O O O O O O Nb Nb Nb Nb Ba O O O O Ba O O O O Ba O O O O Ba Nb Nb Nb Nb O O O O O O O O O O O O Nb Nb Nb Nb Ba O O O O Ba O O O O Ba O O O O Ba Nb Nb Nb Nb O O O O O O O O O O O O Nb Nb Nb Nb Ba O O O O Ba O O Pb Se Pb Se Pb Se Pb Se Pb Se Pb Se Pb Se Pb Se Pb Se Pb Se Pb Se Pb Se Pb Se Pb Se Pb Se Pb Se Pb Se Pb Se Pb Se Pb Se Pb Se Pb Se Pb Se Pb Se Pb Se Pb Se Pb Se Pb Se Pb Se Pb Se Pb Se Pb Se Pb Se", "substrate_atoms": 108, "positions_from_the_learned_potential_A": [[2.14, 5.66, 7.02], [5.61, 9.77, 7.01], [3.87, 7.71, 8.19], [1.72, 2.68, 8.18], [6.03, 2.46, 8.18], [7.62, 4.85, 8.42], [0.12, 0.29, 8.42], [0.0, 7.72, 8.88], [1.81, 0.95, 8.94], [5.94, 4.18, 8.94], [2.05, 4.62, 8.44], [5.69, 0.52, 8.43], [3.74, 0.78, 8.54], [4.0, 4.36, 8.56], [2.17, 9.2, 9.58], [5.58, 6.23, 9.58], [2.16, 6.31, 9.57], [5.58, 9.12, 9.57], [1.72, 1.23, 10.76], [6.03, 3.91, 10.76], [1.78, 4.02, 10.7], [5.97, 1.12, 10.7], [7.74, 6.29, 11.28], [0.01, 9.15, 11.28], [1.89, 9.38, 11.51], [5.86, 6.06, 11.5], [2.04, 5.71, 11.45], [5.71, 9.73, 11.45], [3.88, 2.57, 11.84], [3.86, 9.98, 11.75], [3.89, 5.45, 11.75], [2.24, 7.7, 12.25], [5.51, 7.74, 12.25], [0.0, 2.57, 12.33], [6.25, 5.15, 13.22], [1.5, 0.0, 13.22], [1.46, 5.15, 13.22], [6.29, 0.0, 13.22], [0.0, 7.72, 14.11], [5.52, 2.58, 14.19], [2.23, 2.57, 14.19], [3.88, 4.8, 14.68], [3.87, 0.35, 14.68], [3.87, 7.72, 14.79], [5.66, 0.75, 14.91], [2.09, 4.4, 14.91], [5.94, 4.35, 14.97], [1.81, 0.79, 14.97], [0.01, 1.2, 15.18], [7.74, 3.95, 15.18], [6.06, 9.17, 15.68], [1.69, 6.26, 15.68], [6.06, 6.26, 15.71], [1.68, 9.17, 15.71], [5.56, 1.12, 16.85], [2.19, 4.03, 16.85], [5.56, 4.03, 16.88], [2.19, 1.12, 16.88], [3.87, 6.34, 17.38], [3.88, 9.09, 17.38], [5.69, 9.5, 17.59], [2.06, 5.94, 17.59], [5.96, 5.89, 17.65], [1.79, 9.54, 17.65], [0.0, 2.57, 17.77], [7.74, 9.94, 17.88], [0.0, 5.49, 17.88], [6.1, 7.72, 18.37], [1.65, 7.72, 18.37], [3.87, 2.57, 18.45], [2.37, 5.15, 19.34], [5.38, 0.0, 19.34], [5.33, 5.15, 19.34], [2.42, 0.0, 19.34], [3.89, 7.72, 20.19], [1.61, 2.6, 20.32], [6.12, 2.57, 20.31], [7.75, 4.83, 20.83], [7.75, 0.3, 20.75], [0.0, 7.7, 20.66], [1.76, 0.85, 20.98], [5.96, 4.31, 21.02], [2.06, 4.5, 21.12], [5.69, 0.69, 21.1], [3.87, 1.15, 21.29], [3.87, 3.99, 21.28], [2.1, 9.05, 21.77], [5.65, 6.4, 21.85], [2.14, 6.24, 21.88], [5.65, 9.22, 21.93], [1.68, 1.07, 22.93], [6.0, 4.08, 22.95], [1.72, 3.98, 23.04], [6.14, 1.22, 22.92], [7.67, 5.99, 23.92], [0.09, 9.52, 24.06], [2.05, 9.4, 23.57], [5.82, 6.07, 23.67], [2.05, 5.72, 23.99], [5.95, 9.71, 23.94], [3.91, 2.5, 23.64], [3.74, 9.96, 24.0], [3.96, 5.46, 24.08], [2.1, 7.63, 24.32], [5.6, 7.84, 24.38], [7.7, 2.67, 24.47], [1.75, 4.88, 25.63], [5.77, 0.6, 25.36], [5.77, 9.95, 48.95], [0.91, 1.48, 48.99], [2.1, 10.01, 47.03], [7.24, 8.35, 47.02], [5.89, 10.01, 44.61], [0.91, 1.51, 44.6], [2.11, 10.05, 42.51], [7.28, 8.33, 42.51], [5.99, 10.05, 40.32], [0.82, 1.47, 40.32], [2.11, 10.05, 38.13], [7.28, 8.33, 38.13], [5.99, 10.05, 35.94], [0.82, 1.47, 35.94], [2.11, 10.05, 33.75], [7.28, 8.33, 33.75], [5.96, 10.02, 31.55], [0.84, 1.54, 31.64], [2.13, 9.97, 29.32], [7.3, 8.23, 29.48], [5.83, 10.02, 27.51], [0.94, 1.46, 27.31], [0.6, 6.52, 48.95], [3.5, 8.34, 48.99], [4.69, 6.58, 47.03], [2.07, 4.92, 47.02], [0.73, 6.58, 44.61], [3.5, 8.37, 44.6], [4.69, 6.62, 42.51], [2.11, 4.9, 42.51], [0.82, 6.62, 40.32], [3.4, 8.33, 40.32], [4.69, 6.62, 38.13], [2.11, 4.9, 38.13], [0.82, 6.62, 35.94], [3.4, 8.33, 35.94], [4.69, 6.62, 33.75], [2.11, 4.9, 33.75], [0.69, 6.59, 31.6], [3.51, 8.31, 31.61], [4.69, 6.62, 29.14], [2.01, 4.99, 29.19], [0.65, 6.54, 27.05], [3.46, 8.4, 27.32], [3.19, 3.09, 48.95], [6.08, 4.91, 48.99], [7.27, 3.15, 47.03], [4.65, 1.49, 47.02], [3.31, 3.14, 44.61], [6.08, 4.94, 44.6], [7.28, 3.19, 42.51], [4.69, 1.47, 42.51], [3.4, 3.19, 40.32], [5.99, 4.9, 40.32], [7.28, 3.19, 38.13], [4.69, 1.47, 38.13], [3.4, 3.19, 35.94], [5.99, 4.9, 35.94], [7.28, 3.19, 33.75], [4.69, 1.47, 33.75], [3.34, 3.16, 31.63], [6.03, 4.9, 31.67], [7.21, 3.23, 29.11], [4.6, 1.62, 29.33], [3.13, 3.34, 27.26], [6.04, 4.88, 26.86]], "relaxed_positions_A": [[2.14, 5.66, 7.02], [5.61, 9.77, 7.01], [3.87, 7.71, 8.19], [1.72, 2.68, 8.18], [6.03, 2.46, 8.18], [7.62, 4.85, 8.42], [0.12, 0.29, 8.42], [0.0, 7.72, 8.88], [1.81, 0.95, 8.94], [5.94, 4.18, 8.94], [2.05, 4.62, 8.44], [5.69, 0.52, 8.43], [3.74, 0.78, 8.54], [4.0, 4.36, 8.56], [2.17, 9.2, 9.58], [5.58, 6.23, 9.58], [2.16, 6.31, 9.57], [5.58, 9.12, 9.57], [1.72, 1.23, 10.76], [6.03, 3.91, 10.76], [1.78, 4.02, 10.7], [5.97, 1.12, 10.7], [7.74, 6.29, 11.28], [0.01, 9.15, 11.28], [1.89, 9.38, 11.51], [5.86, 6.06, 11.5], [2.04, 5.71, 11.45], [5.71, 9.73, 11.45], [3.88, 2.57, 11.84], [3.86, 9.98, 11.75], [3.89, 5.45, 11.75], [2.24, 7.7, 12.25], [5.51, 7.74, 12.25], [0.0, 2.57, 12.33], [6.25, 5.15, 13.22], [1.5, 0.0, 13.22], [1.46, 5.15, 13.22], [6.29, 0.0, 13.22], [0.0, 7.72, 14.11], [5.52, 2.58, 14.19], [2.23, 2.57, 14.19], [3.88, 4.8, 14.68], [3.87, 0.35, 14.68], [3.87, 7.72, 14.79], [5.66, 0.75, 14.91], [2.09, 4.4, 14.91], [5.94, 4.35, 14.97], [1.81, 0.79, 14.97], [0.01, 1.2, 15.18], [7.74, 3.95, 15.18], [6.06, 9.17, 15.68], [1.69, 6.26, 15.68], [6.06, 6.26, 15.71], [1.68, 9.17, 15.71], [5.56, 1.12, 16.85], [2.19, 4.03, 16.85], [5.56, 4.03, 16.88], [2.19, 1.12, 16.88], [3.87, 6.34, 17.38], [3.88, 9.09, 17.38], [5.69, 9.5, 17.59], [2.06, 5.94, 17.59], [5.96, 5.89, 17.65], [1.79, 9.54, 17.65], [0.0, 2.57, 17.77], [7.74, 9.94, 17.88], [0.0, 5.49, 17.88], [6.1, 7.72, 18.37], [1.65, 7.72, 18.37], [3.87, 2.57, 18.45], [2.37, 5.15, 19.34], [5.38, 0.0, 19.34], [5.33, 5.15, 19.34], [2.42, 0.0, 19.34], [3.89, 7.7, 20.25], [1.62, 2.59, 20.31], [6.1, 2.58, 20.32], [7.75, 4.81, 20.82], [7.74, 0.31, 20.75], [-0.01, 7.68, 20.76], [1.75, 0.84, 21.0], [5.95, 4.34, 21.06], [2.05, 4.49, 21.13], [5.69, 0.71, 21.11], [3.87, 1.16, 21.29], [3.86, 3.98, 21.29], [2.12, 9.07, 21.78], [5.63, 6.35, 21.87], [2.14, 6.24, 21.85], [5.64, 9.23, 21.91], [1.67, 1.08, 22.94], [6.01, 4.05, 22.97], [1.72, 3.97, 23.03], [6.13, 1.23, 22.92], [7.69, 6.04, 23.84], [0.08, 9.51, 24.03], [2.06, 9.41, 23.59], [5.83, 6.07, 23.74], [2.06, 5.72, 24.0], [5.95, 9.73, 23.94], [3.9, 2.5, 23.69], [3.76, 9.99, 23.99], [3.94, 5.44, 24.05], [2.12, 7.64, 24.3], [5.59, 7.84, 24.36], [7.69, 2.69, 24.53], [1.72, 4.9, 25.61], [5.8, 0.6, 25.36], [5.77, 9.95, 48.93], [0.92, 1.48, 48.97], [2.11, 10.0, 47.01], [7.24, 8.35, 46.99], [5.9, 10.0, 44.58], [0.92, 1.5, 44.58], [2.12, 10.04, 42.48], [7.28, 8.33, 42.48], [5.99, 10.04, 40.3], [0.82, 1.47, 40.3], [2.12, 10.04, 38.11], [7.28, 8.33, 38.11], [5.99, 10.04, 35.92], [0.82, 1.47, 35.92], [2.12, 10.04, 33.73], [7.28, 8.33, 33.73], [5.97, 10.0, 31.58], [0.81, 1.56, 31.52], [2.13, 9.93, 29.32], [7.32, 8.21, 29.48], [5.85, 10.01, 27.56], [1.0, 1.42, 27.27], [0.61, 6.52, 48.93], [3.5, 8.34, 48.97], [4.69, 6.57, 47.01], [2.08, 4.92, 46.99], [0.73, 6.57, 44.58], [3.5, 8.36, 44.58], [4.7, 6.61, 42.48], [2.12, 4.9, 42.48], [0.82, 6.61, 40.3], [3.41, 8.33, 40.3], [4.7, 6.61, 38.11], [2.12, 4.9, 38.11], [0.82, 6.61, 35.92], [3.41, 8.33, 35.92], [4.7, 6.61, 33.73], [2.12, 4.9, 33.73], [0.71, 6.57, 31.62], [3.52, 8.27, 31.55], [4.68, 6.61, 29.14], [2.03, 5.01, 29.19], [0.65, 6.57, 27.09], [3.49, 8.39, 27.29], [3.19, 3.09, 48.93], [6.08, 4.91, 48.97], [7.27, 3.14, 47.01], [4.66, 1.49, 46.99], [3.31, 3.14, 44.58], [6.08, 4.93, 44.58], [7.28, 3.18, 42.48], [4.7, 1.47, 42.48], [3.41, 3.18, 40.3], [5.99, 4.9, 40.3], [7.28, 3.18, 38.11], [4.7, 1.47, 38.11], [3.41, 3.18, 35.92], [5.99, 4.9, 35.92], [7.28, 3.18, 33.73], [4.7, 1.47, 33.73], [3.36, 3.17, 31.65], [6.03, 4.87, 31.6], [7.27, 3.18, 29.19], [4.63, 1.65, 29.34], [3.19, 3.31, 27.31], [6.04, 4.92, 26.66]], "largest_force_eV_per_A": 0.034}, "notes_on_the_results": {"warnings": ["BaNb₂O₆'s bare levels, and so the dipole, are those of its partly filled plane, and may be far from a real surface's. So may the line-up, where the crystals hardly bond.", "Spin–orbit coupling may close or invert PbSe's gap, so its edges may be out by a few tenths of an eV.", "The comparison with measurements had no search of the whole zone, and took every spin–orbit shift from r²SCAN, so it doesn't test how the edges of PbSe are found here."]}, "run_times": ["structure search with the learned potential PET-MAD and D3 (174 atoms): 503 s on 16 vCPUs (AMD EPYC).", "r²SCAN+rVV10 potentials and edges of a bulk crystal in our DFT code, 2 runs (2 to 36 atoms): 4 to 14 s each on 16 vCPUs (AMD EPYC).", "HSE06 band edges of a bulk crystal in our DFT code (36 atoms): 18 s on 60 vCPUs (AMD EPYC).", "HSE06 band edges of a bulk crystal in our DFT code (2 atoms): 6 s on 16 vCPUs (AMD EPYC).", "r²SCAN+rVV10 relaxation of a slab in our DFT code, 3 runs (66 to 174 atoms): 25 to 867 s each on 16 vCPUs (AMD EPYC, Intel Xeon).", "r²SCAN+rVV10 single point of a slab in our DFT code, 3 runs (66 to 174 atoms): 112 to 309 s each on 16 vCPUs (Intel Xeon).", "HSE06 band edges of BaNb₂O₆, at listed points and over the zone, in our DFT code (36 atoms): 31 s on 16 vCPUs (AMD EPYC).", "HSE06 band edges of PbSe, at listed points and over the zone, in our DFT code (2 atoms): 9 s on 16 vCPUs (Intel Xeon).", "HSE06 band edges of PbSe over the zone, without and with spin–orbit coupling, each started from r²SCAN, in our DFT code (2 atoms): 41 s on 16 vCPUs (Intel Xeon)."]}